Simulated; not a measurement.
{"formula": "Ag3Po2Cl2", "space_group": "C2/m", "property": "plasma frequency and Fermi velocity", "method": {"name": "r²SCAN+rVV10", "program": "The DFT code and BoltzTraP2 26.3.1", "known_error": "In our tests on 28 metals, its plasma frequencies missed the measured ones by 13% in the median and were mostly too high, most of all in the magnets Fe and FeSn, at 1.7 and 2.6 times the measured."}, "notes": ["BoltzTraP2 interpolated the bands from 853 irreducible k-points. The sums over the Fermi surface are at 300 K, without spin–orbit coupling. The plasma frequency is Drude's, unscreened. All electrons are taken to have one mean free path λ, which isn't calculated. Correlations that make electrons heavier are left out.", "The remaining notes are on the crystal's structure and ground state.", "Nearly all the compounds of Po from which the hull is built are copies of like elements' compounds, so a missing competing phase is likelier than usual."], "structure": {"cell": {"a": 12.96, "b": 4.038, "c": 7.51, "beta": 115.22}, "sites": [["Ag", "2a", 0, 0, 0], ["Ag", "4i", 0.273, 0, 0.2558], ["Po", "4i", 0.1027, 0, 0.4577], ["Cl", "4i", 0.3599, 0, 0.9921]], "relaxed_in": "r²SCAN+rVV10", "starting_structure": "a guess, made by putting other elements into another crystal's structure, with its cell estimated from like compounds, by learned potentials and a fit to DFT's volumes"}, "values": {"plasma_frequency_eV": 2.83, "rms_fermi_velocity_1e5_m_per_s": 4.17, "resistivity_times_mean_free_path_1e-16_ohm_m2": 29.5, "lowest_plasma_frequency_eV": 1.72, "highest_plasma_frequency_eV": 3.85, "resistivity_times_mean_free_path_along_best_axis_1e-16_ohm_m2": 17.9, "resistivity_times_mean_free_path_along_worst_axis_1e-16_ohm_m2": 53.2}, "ground_state": {"method": "r²SCAN+rVV10", "program": "dft", "energy_above_hull_meV_per_atom": 69, "magnetic_order": "none"}, "notes_on_the_results": {"notes": ["The plasma frequency is 3.85 eV along b, 2.50 at 8° from a and 1.72 at 8° from the normal to the ab plane, with a root mean square of 2.83. On their own k-mesh, these sums have 0.45 states per eV and atom at the Fermi level.", "The resistivity times λ is 17.9 × 10⁻¹⁶ Ω m² along b, 36.7 at 11° from the normal to the bc plane and 53.2 at 11° from c, with a harmonic mean of 29.5.", "The remaining notes are on the crystal's structure and ground state.", "Spin–orbit coupling takes the ground state's density of states at the Fermi level from 0.44 to 0.32 per eV per atom."]}, "run_times": {"this_property": ["r²SCAN+rVV10 single point with band energies, 5 runs (7 atoms, 288 k-points): from 23 s (bands at 124 k-points) to 43 s (bands at 853 k-points) on 16 vCPUs (Intel Xeon), summing to 2.6 min.", "BoltzTraP2, band interpolation and Boltzmann transport, 3 runs (7 atoms, 3 bands): from 3 s (124 irreducible k-points) to 6 s (853 irreducible k-points) on 4 vCPUs (AMD EPYC), summing to 12 s.", "Together these used 43 vCPU-minutes."]}}